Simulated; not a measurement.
{"formula": "Sc3Mg2Ni3", "space_group": "P6_3/mcm", "property": "plasma frequency and Fermi velocity", "method": {"name": "r²SCAN", "program": "The DFT code and BoltzTraP2 26.3.1", "known_error": "In our tests on 28 metals, its plasma frequencies missed the measured ones by 13% in the median and were mostly too high, most of all in the magnets Fe and FeSn, at 1.7 and 2.6 times the measured."}, "notes": ["BoltzTraP2 interpolated the bands from 1098 irreducible k-points. The sums over the Fermi surface are at 300 K, without spin–orbit coupling. The plasma frequency is Drude's, unscreened. All electrons are taken to have one mean free path λ, which isn't calculated. Correlations that make electrons heavier are left out."], "structure": {"cell": {"a": 7.687, "c": 5.386}, "sites": [["Sc", "6g", 0.2665, 0, 0.25], ["Mg", "4d", "1/3", "2/3", 0], ["Ni", "6g", 0.611, 0, 0.25]], "relaxed_in": "r²SCAN", "starting_structure": "a guess, made by putting other elements into a known structure and scaling its cell"}, "values": {"plasma_frequency_eV": 2.86, "rms_fermi_velocity_1e5_m_per_s": 2.58, "resistivity_times_mean_free_path_1e-16_ohm_m2": 17.3, "lowest_plasma_frequency_eV": 2.74, "highest_plasma_frequency_eV": 2.92, "resistivity_times_mean_free_path_along_best_axis_1e-16_ohm_m2": 16.9, "resistivity_times_mean_free_path_along_worst_axis_1e-16_ohm_m2": 18.3}, "ground_state": {"method": "r²SCAN", "program": "dft", "energy_above_hull_meV_per_atom": 76, "magnetic_order": "none"}, "notes_on_the_results": {"notes": ["The plasma frequency is 2.92 eV in the ab plane and 2.74 along c, with a root mean square of 2.86. On their own k-mesh, these sums have 0.81 states per eV and atom at the Fermi level.", "The resistivity times λ is 16.9 × 10⁻¹⁶ Ω m² in the ab plane and 18.3 along c, with a harmonic mean of 17.3."]}, "run_times": {"this_property": ["r²SCAN single point with band energies, 10 runs (16 atoms, 200 k-points): from 11 s (bands at 35 k-points) to 47 s (bands at 429 k-points) on 16 vCPUs, summing to 5.0 min.", "BoltzTraP2, band interpolation and Boltzmann transport, 5 runs (16 atoms, 10 bands): from 3 s (35 irreducible k-points) to 22 s (1,098 irreducible k-points) on 4 vCPUs (AMD EPYC), summing to 37 s.", "Together these used 83 vCPU-minutes."]}}